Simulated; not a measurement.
{"material": "amorphous Ta₄₅Si₃₅Ti₁₀Y₁₀ oxide", "family": "silicate, aluminate and oxynitride glasses", "design": {"Al": 0, "Mg": 0, "Sr": 0, "La": 0, "Y": 10, "Sc": 0, "Ta": 45, "Ti": 10, "nitrogen": 0}, "nominal_atomic_percent": {"Ta": 14.17, "Si": 11.02, "Ti": 3.15, "Y": 3.15, "O": 68.5}, "method": "One small cell of this glass, which a learned potential quenched from the melt. r²SCAN in the DFT code relaxed the atoms without spin, in a cell whose volume the potential had set, and HSE06 was run on the result. A gap lies between a cell's highest filled and lowest empty levels at Γ, so tail and defect states count. The formation energy is from the elements' crystals and O₂ and N₂ molecules, with no correction. The quench is many orders of magnitude faster than any real melt's, and the glass has no hydrogen or pores, so a deposited film may be denser or lighter. This composition may crystallise or unmix when it is really melted.", "check_against_measurements": "None of these values has been checked against measurements.", "atoms_in_the_cell": {"O": 54, "Si": 9, "Ta": 11, "Ti": 2, "Y": 3}, "shows_crystalline_order": false, "formation_energy_ev_per_atom": -3.058, "r2scan_gap_ev": 3.49, "hse06_gap_ev": 4.724, "relaxation": {"converged": true, "steps": 11, "energy_change_ev": -0.216, "largest_force_left_ev_per_angstrom": 0.034}, "structure_from_the_learned_potential": {"cubic_cell_side_angstrom": 10.587, "positions_angstrom": {"O": [[3.788, 4.957, 3.65], [0.986, 9.371, 10.374], [9.579, 6.681, 3.393], [5.723, 3.984, 6.001], [0.449, 6.752, 1.091], [3.842, 3.908, 0.553], [3.85, 6.324, 6.756], [4.63, 7.474, 3.737], [9.91, 0.703, 1.789], [9.052, 9.0, 2.238], [3.051, 1.886, 2.615], [9.255, 6.805, 5.969], [6.324, 10.569, 8.99], [4.558, 10.113, 3.292], [9.615, 0.65, 4.707], [10.471, 8.819, 4.717], [10.155, 4.409, 10.308], [7.131, 7.622, 3.325], [8.775, 4.673, 8.107], [8.429, 6.516, 1.19], [0.728, 4.49, 2.645], [1.331, 9.178, 2.344], [7.342, 10.334, 3.832], [7.325, 1.677, 1.722], [4.192, 0.834, 10.55], [2.089, 7.237, 9.709], [8.669, 3.972, 2.188], [6.579, 6.073, 7.275], [0.763, 4.122, 7.918], [6.466, 3.923, 0.741], [5.781, 8.944, 5.719], [4.652, 1.972, 4.834], [10.127, 9.934, 8.243], [9.619, 2.25, 8.861], [3.74, 8.745, 0.836], [5.056, 6.02, 1.426], [1.638, 8.63, 7.228], [3.392, 3.717, 7.582], [1.581, 1.741, 7.137], [2.642, 6.635, 2.305], [4.489, 8.734, 8.854], [7.308, 2.032, 5.2], [5.208, 5.168, 9.346], [6.291, 3.528, 3.36], [1.806, 3.805, 5.454], [1.113, 6.455, 4.85], [8.536, 10.471, 10.299], [1.442, 0.549, 4.078], [7.764, 8.181, 8.341], [1.539, 2.135, 0.113], [7.991, 10.569, 6.593], [6.464, 9.543, 1.011], [3.085, 10.299, 5.776], [9.982, 6.97, 8.656]], "Si": [[8.016, 0.584, 5.062], [1.9, 3.304, 7.06], [4.184, 6.311, 2.76], [8.455, 7.49, 2.472], [5.991, 2.905, 4.837], [5.193, 4.817, 0.331], [10.266, 7.22, 4.774], [7.22, 3.274, 2.035], [9.99, 3.799, 8.775]], "Ta": [[8.004, 10.0, 8.41], [8.365, 6.448, 7.583], [10.582, 10.21, 3.181], [4.876, 4.999, 7.411], [1.909, 4.971, 3.99], [3.19, 2.182, 0.811], [9.93, 5.235, 1.366], [3.456, 0.666, 4.188], [5.03, 9.7, 10.321], [0.751, 8.218, 8.812], [1.991, 7.963, 0.981]], "Ti": [[7.943, 10.558, 1.511], [5.898, 8.87, 3.998]], "Y": [[0.835, 10.549, 6.284], [3.957, 8.485, 6.804], [10.54, 0.796, 10.119]]}}, "structure_relaxed_by_dft": {"cubic_cell_side_angstrom": 10.587, "positions_angstrom": {"O": [[3.772, 4.947, 3.615], [1.008, 9.406, 10.368], [9.634, 6.683, 3.4], [5.718, 3.996, 5.951], [0.423, 6.766, 1.073], [3.825, 3.906, 0.51], [3.907, 6.291, 6.722], [4.629, 7.451, 3.712], [9.896, 0.702, 1.804], [9.023, 9.007, 2.261], [3.119, 1.892, 2.602], [9.301, 6.819, 5.972], [6.321, 10.537, 9.028], [4.517, 10.081, 3.317], [9.579, 0.609, 4.717], [10.525, 8.822, 4.727], [10.18, 4.467, 10.334], [7.171, 7.584, 3.437], [8.854, 4.732, 8.104], [8.421, 6.483, 1.262], [0.752, 4.499, 2.672], [1.288, 9.176, 2.311], [7.252, 10.326, 3.878], [7.295, 1.632, 1.702], [4.103, 0.809, 10.512], [2.064, 7.261, 9.706], [8.677, 3.904, 2.121], [6.641, 6.046, 7.257], [0.824, 4.141, 7.953], [6.453, 3.887, 0.713], [5.752, 8.882, 5.723], [4.712, 1.928, 4.832], [10.106, 9.95, 8.25], [9.659, 2.307, 8.896], [3.73, 8.721, 0.824], [5.055, 6.004, 1.4], [1.638, 8.642, 7.22], [3.433, 3.717, 7.569], [1.585, 1.752, 7.138], [2.614, 6.623, 2.295], [4.445, 8.769, 8.838], [7.356, 2.066, 5.19], [5.215, 5.166, 9.33], [6.295, 3.501, 3.324], [1.818, 3.799, 5.463], [1.164, 6.464, 4.881], [8.52, 10.46, 10.301], [1.431, 0.577, 4.048], [7.728, 8.211, 8.318], [1.503, 2.162, 0.187], [7.934, 10.58, 6.594], [6.436, 9.515, 1.002], [3.078, 10.298, 5.763], [9.947, 7.061, 8.707]], "Si": [[7.984, 0.579, 5.06], [1.93, 3.308, 7.084], [4.165, 6.309, 2.728], [8.454, 7.488, 2.534], [6.021, 2.899, 4.812], [5.184, 4.797, 0.31], [10.317, 7.233, 4.775], [7.215, 3.234, 1.999], [10.043, 3.843, 8.8]], "Ta": [[7.985, 10.014, 8.397], [8.401, 6.483, 7.581], [0.002, 10.235, 3.181], [4.923, 4.98, 7.395], [1.922, 4.976, 4.017], [3.177, 2.189, 0.802], [9.933, 5.241, 1.411], [3.475, 0.667, 4.188], [4.972, 9.711, 10.314], [0.745, 8.278, 8.806], [1.962, 7.953, 0.965]], "Ti": [[7.904, 10.517, 1.47], [5.902, 8.836, 4.015]], "Y": [[0.814, 10.568, 6.274], [3.917, 8.478, 6.794], [10.517, 0.801, 10.159]]}}, "run_times": ["a learned potential's quench at 7 K/ps in LAMMPS, 4 melts to a run, 4 runs (397 to 400 atoms): 2,317 to 2,674 s each on 4 vCPUs (Intel Xeon).", "a learned potential's quench of 6 small cells in LAMMPS (79 atoms): 206 s on 4 vCPUs (AMD EPYC).", "r²SCAN relaxation, 6 runs (79 to 83 atoms): 44 to 163 s each on 16 vCPUs (AMD EPYC).", "r²SCAN single point, 6 runs (79 to 83 atoms): 7 to 12 s each on 16 vCPUs (AMD EPYC).", "HSE06 single point, 6 runs (79 to 83 atoms): 17 to 29 s each on 16 vCPUs (AMD EPYC)."]}